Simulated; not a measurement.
{"material": "R32 Ga₇Te₁₀(01-12) on Fm-3m GeTe(110)", "family": "junctions of semiconductors and insulators", "design": {"substrate": "GeTe Fm-3m", "film": "Ga7Te10", "fit": 1}, "method": "One abrupt interface between two stoichiometric slabs in vacuum, at 0 K, with the film strained to the substrate. Indices are on the axes of each space group's standard setting. Each crystal was relaxed beforehand in r²SCAN+rVV10 in VASP. The learned potential PET-MAD ranked its faces and endings, and with D3 chose the arrangement, and but for magnetic metals and some other magnets set the film's thinning and inner displacements and each slab's far face, which DFT holds as they are. r²SCAN+rVV10 in our DFT code (PAW, 480 eV, dipole correction) relaxed up to 6 Å on each side of the interface, and the same atoms of each slab alone, for up to three pairs of endings. The values are those of the pair with the highest work of separation less the cost of its two cuts, which is the potential's less what the bare slabs gain in DFT. Band edges are those of the unstrained bulk crystals in HSE06, plus any spin–orbit shift from r²SCAN in VASP, lined up by the atoms' potentials in each slab's middle, and followed to the interface along any field there.", "check_against_measurements": {"summary": "The valence offsets were compared with published measurements on 103 pairs, whatever face was measured, and the conduction offsets on 40, many of them derived from measured gaps. They were 0.91 and 0.93 eV off (root mean square). Half of the valence offsets were within 0.38 eV, but 19 missed by over 1 eV, and the worst by 3.9 eV. Sorted afterwards, those with a face that is said to be made neutral by a partly filled plane, or with a warning of a field, did no better than predicting no change, and those with a gap of over 6 eV were about 1.2 eV off. The work and the dipole are unchecked. About a fifth of the library was added after this comparison: most of its magnets, ordered alloys and semimetals, every crystal of over 24 atoms, and those with Pr, Nd or a noble gas.", "properties": {"valence offset": {"bar": "missed, with a mean error in a change of 0.92 eV, against a bar of 0.35 and 1.76 for predicting no change", "least_change_taken_as_resolved": "0.95 eV"}, "conduction offset": {"bar": "missed, with a mean error in a change of 0.70 eV, against a bar of 0.35 and 1.42 for predicting no change", "least_change_taken_as_resolved": "0.95 eV"}}}, "known_limit": "Our DFT code often warns that a k-mesh, which is shifted off Γ, lacks the crystal's symmetry. For 107 bulk crystals with that warning, the HSE06 gaps were within 0.1 eV of VASP's. Its effect on the slabs is untested.", "warnings": ["Spin–orbit coupling may close or invert GeTe's gap, which these edges don't allow for, so they may be out by a few tenths of an eV.", "Only those faces of Ga₇Te₁₀ that have small cells were tried, so it may have one of lower energy.", "Nothing tests how far the two crystals would react in time, or whether this interface could be grown. Other faces, endings or oxygen contents can give very different values."], "caution": "Some of these results are doubtful; see the notes after them.", "substrate": {"formula": "GeTe", "space_group": "Fm-3m", "lattice_lengths_A": [5.945, 5.945, 5.945], "face": "(110)", "cells_in_the_ending": 1, "outer_planes_before_relaxing": "GeTe, GeTe at 2.1 Å", "on_the_relaxed_bare_face": "each element's outermost atom lies at a depth of 0.0 Å for Te and 0.3 Å for Ge", "hse06_gap_eV": 0.28, "r2scan_rvv10_gap_without_spin_orbit_coupling_eV": 0.12, "spin_orbit_coupling_included": true, "bare_ionisation_energy_eV": 4.57, "bare_electron_affinity_eV": 4.28}, "film": {"formula": "Ga7Te10", "space_group": "R32", "lattice_lengths_A": [14.383, 14.383, 17.891], "face": "(01-12)", "cells_in_the_ending": 1, "outer_planes_before_relaxing": "Te, Ga₂Te at 0.7 Å, GaTe at 1.1 Å, Te₂ at 1.6 Å (the cut goes through a plane of Te₂, and leaves it partly filled, with Te)", "on_the_relaxed_bare_face": "each element's outermost atom lies at a depth of 0.0 Å for Te and 1.3 Å for Ga", "note": "The lattice lengths are the unstrained crystal's, and the bare levels the strained film's.", "hse06_gap_eV": 1.49, "r2scan_rvv10_gap_without_spin_orbit_coupling_eV": 1.15, "spin_orbit_coupling_included": true, "bare_ionisation_energy_eV": 5.58, "bare_electron_affinity_eV": 4.1}, "fit": "1 cell of Ga₇Te₁₀(01-12) on 6 of GeTe(110), with [01-1-1] along [1-1-1], in 149.9 Å² and 268 atoms; the film is strained by +1.2% and +0.7% in the plane and −0.3% along its normal", "values": {"valence_offset_eV": -0.65, "conduction_offset_eV": 0.55, "work_of_separation_J_per_m2": 0.51, "shortest_distance_across_A": 2.54, "interface_dipole_eV": 0.37, "alignment": "straddling (type I), with the lower conduction edge in GeTe and the higher valence edge in GeTe"}, "standard_errors": {}, "definitions": {"valence_offset_eV": "The film's valence edge less the substrate's.", "conduction_offset_eV": "The film's conduction edge less the substrate's.", "work_of_separation_J_per_m2": "The energy to part the interface into two relaxed slabs, with the film still strained.", "shortest_distance_across_A": "The shortest distance between an atom of the substrate and one of the film.", "interface_dipole_eV": "How far joining raises the film's levels against the substrate's, from where a common vacuum level puts them."}, "search": ["the learned potential PET-MAD, with D3's dispersion, relaxed 32 placings, and has a work of separation of 0.53 J/m² for this one", "GeTe ends, before relaxing and in one cell of its face, in GeTe, GeTe at 2.1 Å", "Ga₇Te₁₀ ends, before relaxing and in one cell of its face, in Te, Ga₂Te at 0.7 Å, GaTe at 1.1 Å, Te₂ at 1.6 Å (the cut goes through a plane of Te₂, and leaves it partly filled, with Te)", "Ga₇Te₁₀ is chiral, and the search may have laid it in either hand"], "other_endings": [], "bonding": "shortest distance across 2.54 Å (Ga–Ge, the film's atom first); contacts within 1.17 times their covalent radii and 0.7 Å of both atoms' shortest: Ga–Ge 1.3 per nm² at 2.54–2.69 Å, Ga–Te 1.3 per nm² at 2.64–2.74 Å, Te–Ge 2.7 per nm² at 2.76–2.83 Å", "structure": {"cell_A": [[8.407, 5.945, 0.0], [-8.407, 11.889, 0.0], [0.0, 0.0, 64.8]], "symbols": "Ge Te Ge Te Ge Te Ge Te Ge Te Ge Te Ge Te Ge Te Ge Te Ge Te Ge Te Ge Te Ge Te Ge Te Ge Te Ge Te Ge Te Ge Te Ge Te Ge Te Ge Te Ge Te Ge Te Ge Te Ge Te Ge Te Ge Te Ge Te Ge Te Ge Te Ge Te Ge Te Ge Te Ge Te Ge Te Ge Te Ge Te Ge Te Ge Te Ge Te Ge Te Ge Te Ge Te Ge Te Ge Te Ge Te Ge Te Ge Te Ge Te Ge Te Ge Te Ge Te Ge Te Ge Te Ge Te Ge Te Ge Te Ge Te Ge Te Ge Te Ge Te Ge Te Ge Te Ge Te Ge Te Ge Te Te Ga Ga Te Ga Te Te Te Te Ga Te Te Te Ga Te Ga Ga Ga Ga Te Ga Te Te Te Ga Te Te Te Te Ga Te Ga Ga Te Te Ga Ga Te Ga Te Te Te Te Ga Te Te Te Ga Te Ga Ga Ga Ga Te Ga Te Te Te Ga Te Te Te Te Ga Te Ga Ga Te Te Ga Ga Te Ga Te Te Te Te Ga Te Te Te Ga Te Ga Ga Ga Ga Te Ga Te Te Te Ga Te Te Te Te Ga Te Ga Ga Te Te Ga Ga Te Ga Te Te Te Te Ga Te Te Te Ga Te Ga Ga Ga Ga Te Ga Te Te Te Ga Te Te Te Te Ga Te Ga Ga Te", "substrate_atoms": 132, "positions_from_the_learned_potential_A": [[-4.2, 6.12, 6.88], [-4.2, 8.83, 6.58], [-2.1, 8.98, 8.47], [-2.1, 5.88, 8.71], [-4.2, 6.14, 11.0], [-4.2, 8.86, 10.91], [-2.1, 8.92, 12.95], [-2.1, 5.94, 12.95], [4.2, 11.89, 15.05], [-4.2, 8.92, 15.05], [-2.1, 8.92, 17.15], [-2.1, 5.94, 17.15], [-4.2, 5.94, 19.25], [-4.2, 8.92, 19.25], [-2.1, 8.92, 21.36], [-2.1, 5.94, 21.36], [4.34, 11.7, 23.67], [-4.24, 8.98, 23.36], [-1.93, 8.69, 25.81], [-2.27, 5.89, 25.95], [4.17, 11.83, 27.92], [-4.54, 9.02, 27.56], [-4.2, 12.06, 6.88], [-4.2, 14.77, 6.58], [-2.1, 14.93, 8.47], [-2.1, 11.82, 8.71], [-4.2, 12.08, 11.0], [-4.2, 14.81, 10.91], [-2.1, 14.86, 12.95], [-2.1, 11.89, 12.95], [-4.2, 11.89, 15.05], [-4.2, 14.86, 15.05], [-2.1, 14.86, 17.15], [-2.1, 11.89, 17.15], [-4.2, 11.89, 19.25], [-4.2, 14.86, 19.25], [-2.1, 14.86, 21.36], [-2.1, 11.89, 21.36], [-4.34, 11.74, 23.4], [4.2, 3.04, 23.35], [-2.06, 14.75, 25.65], [-2.06, 11.89, 25.54], [-4.27, 11.75, 27.25], [-4.05, 14.86, 27.55], [0.0, 0.17, 6.88], [0.0, 2.89, 6.58], [2.11, 3.04, 8.47], [-6.3, 11.82, 8.71], [0.0, 0.19, 11.0], [-0.0, 2.92, 10.91], [2.1, 2.97, 12.95], [-6.31, 11.89, 12.95], [0.0, 0.0, 15.05], [0.0, 2.97, 15.05], [2.1, 2.97, 17.15], [-6.31, 11.89, 17.15], [0.0, 0.0, 19.25], [0.0, 2.97, 19.25], [2.1, 2.97, 21.36], [-6.31, 11.89, 21.36], [-0.13, 17.64, 23.37], [-0.02, 2.98, 23.45], [2.18, 2.81, 25.78], [-6.29, 11.9, 25.42], [-7.42, 12.08, 29.0], [0.25, 2.69, 27.87], [0.0, 6.12, 6.88], [0.0, 8.83, 6.58], [2.11, 8.98, 8.47], [2.1, 5.88, 8.71], [0.0, 6.14, 11.0], [-0.0, 8.86, 10.91], [2.1, 8.92, 12.95], [2.1, 5.94, 12.95], [0.0, 5.94, 15.05], [-0.0, 8.92, 15.05], [2.1, 8.92, 17.15], [2.1, 5.94, 17.15], [0.0, 5.94, 19.25], [-0.0, 8.92, 19.25], [2.1, 8.92, 21.36], [2.1, 5.94, 21.36], [0.07, 5.75, 23.33], [-0.03, 8.94, 23.46], [2.02, 8.76, 25.91], [2.18, 5.92, 25.59], [0.26, 5.75, 28.36], [0.01, 8.7, 27.78], [0.0, 12.06, 6.88], [0.0, 14.77, 6.58], [-6.3, 8.98, 8.47], [2.1, 11.82, 8.71], [0.0, 12.08, 11.0], [-0.0, 14.81, 10.91], [2.1, 14.86, 12.95], [2.1, 11.89, 12.95], [0.0, 11.89, 15.05], [-0.0, 14.86, 15.05], [2.1, 14.86, 17.15], [2.1, 11.89, 17.15], [0.0, 11.89, 19.25], [-0.0, 14.86, 19.25], [2.1, 14.86, 21.36], [2.1, 11.89, 21.36], [0.1, 11.72, 23.42], [-0.02, 14.88, 23.29], [1.82, 14.8, 25.7], [1.9, 11.94, 25.63], [-0.12, 12.05, 27.56], [-0.14, 14.89, 27.62], [4.21, 6.12, 6.88], [4.21, 8.83, 6.58], [-2.1, 3.04, 8.47], [6.31, 5.88, 8.71], [4.21, 6.14, 11.0], [4.2, 8.86, 10.91], [-2.1, 2.97, 12.95], [6.31, 5.94, 12.95], [4.2, 5.94, 15.05], [4.2, 8.92, 15.05], [6.31, 8.92, 17.15], [6.31, 5.94, 17.15], [4.2, 5.94, 19.25], [4.2, 8.92, 19.25], [6.31, 8.92, 21.36], [6.31, 5.94, 21.36], [4.26, 5.84, 23.61], [4.24, 8.95, 23.41], [-1.76, 2.68, 25.83], [6.45, 5.89, 25.46], [4.19, 5.65, 27.45], [4.21, 9.0, 27.83], [-0.22, 1.42, 58.22], [1.11, 14.87, 57.13], [1.98, 5.92, 57.36], [1.48, 12.28, 57.4], [3.88, 11.64, 56.56], [-1.37, 15.39, 57.04], [4.58, 9.27, 57.0], [0.3, 8.41, 56.62], [-5.41, 10.5, 56.73], [-6.99, 12.59, 56.49], [3.34, 2.46, 55.91], [-0.21, 4.43, 55.81], [-1.97, 11.33, 55.29], [2.59, 8.57, 55.41], [-3.39, 7.38, 54.98], [0.45, 12.08, 54.86], [-0.72, 6.81, 54.79], [-0.8, 15.92, 54.57], [2.0, 4.26, 54.45], [-0.27, 0.63, 54.31], [-3.53, 13.06, 54.16], [3.65, 6.3, 54.62], [1.19, 14.33, 53.62], [2.0, 10.38, 53.5], [4.29, 11.69, 52.96], [5.82, 9.53, 52.92], [-2.66, 15.18, 52.82], [-4.98, 11.5, 52.53], [-0.18, 7.3, 52.29], [1.1, 0.86, 52.07], [1.7, 3.48, 51.91], [-0.58, 13.93, 51.68], [-0.57, 4.84, 51.67], [-4.44, 7.46, 51.06], [-0.96, 11.48, 51.05], [5.1, 8.88, 50.45], [-3.41, 11.91, 50.44], [5.64, 6.29, 50.22], [8.31, 5.99, 50.06], [2.66, 9.34, 49.83], [0.32, 15.27, 49.58], [-3.92, 14.28, 49.31], [-1.47, 4.43, 49.19], [-2.94, 6.65, 49.12], [-0.95, 8.36, 48.63], [-4.4, 10.39, 48.48], [2.19, 5.34, 48.07], [-1.62, 14.37, 47.98], [0.65, 1.31, 47.82], [4.64, 6.12, 47.74], [-5.15, 12.77, 47.48], [3.3, 9.84, 47.4], [-2.11, 10.26, 47.14], [3.77, 12.43, 47.06], [0.62, 7.04, 46.9], [-0.57, 12.32, 46.8], [5.28, 8.33, 46.41], [6.06, 4.4, 46.25], [-0.06, 17.59, 45.76], [1.52, 15.45, 45.69], [1.46, 9.18, 45.58], [-0.87, 5.49, 45.29], [-4.47, 13.18, 45.05], [-3.19, 6.75, 44.82], [-2.59, 9.37, 44.66], [3.53, 7.93, 44.44], [-4.86, 10.72, 44.43], [-0.32, 1.45, 43.82], [3.15, 5.47, 43.81], [0.81, 14.76, 43.21], [0.7, 5.9, 43.19], [1.35, 12.17, 42.97], [4.02, 11.88, 42.81], [-1.63, 15.22, 42.59], [4.44, 9.26, 42.34], [0.19, 8.28, 42.06], [-5.76, 10.32, 41.95], [-7.23, 12.53, 41.88], [3.17, 2.35, 41.39], [-0.29, 4.38, 41.24], [-2.1, 11.22, 40.83], [2.49, 8.37, 40.73], [-3.64, 7.19, 40.58], [0.35, 12.0, 40.49], [-1.03, 6.76, 40.24], [-1.0, 15.72, 40.16], [2.01, 4.25, 39.9], [7.88, 6.43, 39.82], [-3.67, 12.92, 39.66], [3.55, 6.31, 39.56], [0.99, 14.22, 39.16], [1.77, 10.28, 39.01], [4.06, 11.58, 38.51], [5.63, 9.45, 38.45], [-2.83, 15.06, 38.33], [-5.16, 11.38, 38.05], [-0.35, 7.17, 37.8], [0.92, 0.74, 37.58], [1.52, 3.36, 37.42], [-0.76, 13.81, 37.19], [-0.75, 4.72, 37.19], [-4.62, 7.33, 36.58], [-1.14, 11.35, 36.57], [4.93, 8.75, 35.96], [-3.59, 11.79, 35.95], [5.47, 6.16, 35.73], [8.14, 5.87, 35.57], [2.48, 9.22, 35.35], [0.15, 15.15, 35.1], [-4.13, 14.12, 34.72], [-1.63, 4.3, 34.71], [-3.1, 6.51, 34.64], [-1.07, 8.22, 34.3], [-4.63, 10.19, 34.1], [2.08, 5.31, 33.62], [-1.81, 14.31, 33.44], [0.41, 1.13, 33.3], [4.54, 6.02, 33.22], [-5.45, 12.49, 33.03], [3.17, 9.77, 32.95], [-2.27, 10.14, 32.91], [3.69, 12.3, 32.51], [0.46, 7.01, 32.46], [-0.94, 12.23, 32.17], [5.14, 8.26, 31.92], [5.91, 4.31, 31.67], [-0.06, 17.3, 31.19], [1.3, 15.0, 31.26], [1.25, 9.23, 31.2], [-0.89, 5.34, 30.88], [-5.04, 12.65, 30.41], [-3.18, 6.49, 30.27], [-2.58, 9.14, 30.48], [3.26, 7.97, 30.06], [-5.03, 9.97, 30.11], [2.64, 5.47, 29.71]], "relaxed_positions_A": [[-4.2, 6.12, 6.88], [-4.2, 8.83, 6.58], [-2.1, 8.98, 8.47], [-2.1, 5.88, 8.71], [-4.2, 6.14, 11.0], [-4.2, 8.86, 10.91], [-2.1, 8.92, 12.95], [-2.1, 5.94, 12.95], [4.2, 11.89, 15.05], [-4.2, 8.92, 15.05], [-2.1, 8.92, 17.15], [-2.1, 5.94, 17.15], [-4.2, 5.94, 19.25], [-4.2, 8.92, 19.25], [-2.1, 8.92, 21.36], [-2.1, 5.94, 21.36], [4.35, 11.74, 23.57], [-4.24, 8.93, 23.37], [-1.89, 8.69, 25.74], [-2.25, 5.88, 25.86], [4.18, 11.81, 27.82], [-4.54, 9.02, 27.52], [-4.2, 12.06, 6.88], [-4.2, 14.77, 6.58], [-2.1, 14.93, 8.47], [-2.1, 11.82, 8.71], [-4.2, 12.08, 11.0], [-4.2, 14.81, 10.91], [-2.1, 14.86, 12.95], [-2.1, 11.89, 12.95], [-4.2, 11.89, 15.05], [-4.2, 14.86, 15.05], [-2.1, 14.86, 17.15], [-2.1, 11.89, 17.15], [-4.2, 11.89, 19.25], [-4.2, 14.86, 19.25], [-2.1, 14.86, 21.36], [-2.1, 11.89, 21.36], [-4.33, 11.73, 23.39], [4.21, 3.0, 23.35], [-2.07, 14.73, 25.64], [-2.06, 11.86, 25.54], [-4.24, 11.77, 27.24], [-4.06, 14.86, 27.53], [0.0, 0.17, 6.88], [0.0, 2.89, 6.58], [2.11, 3.04, 8.47], [-6.3, 11.82, 8.71], [0.0, 0.19, 11.0], [-0.0, 2.92, 10.91], [2.1, 2.97, 12.95], [-6.31, 11.89, 12.95], [0.0, 0.0, 15.05], [0.0, 2.97, 15.05], [2.1, 2.97, 17.15], [-6.31, 11.89, 17.15], [0.0, 0.0, 19.25], [0.0, 2.97, 19.25], [2.1, 2.97, 21.36], [-6.31, 11.89, 21.36], [-0.12, 17.65, 23.34], [-0.01, 2.98, 23.46], [2.16, 2.83, 25.77], [-6.27, 11.88, 25.45], [-7.44, 12.09, 28.95], [0.22, 2.72, 27.85], [0.0, 6.12, 6.88], [0.0, 8.83, 6.58], [2.11, 8.98, 8.47], [2.1, 5.88, 8.71], [0.0, 6.14, 11.0], [-0.0, 8.86, 10.91], [2.1, 8.92, 12.95], [2.1, 5.94, 12.95], [0.0, 5.94, 15.05], [0.0, 8.92, 15.05], [2.1, 8.92, 17.15], [2.1, 5.94, 17.15], [0.0, 5.94, 19.25], [0.0, 8.92, 19.25], [2.1, 8.92, 21.36], [2.1, 5.94, 21.36], [0.06, 5.77, 23.3], [-0.03, 8.91, 23.48], [2.05, 8.76, 25.84], [2.12, 5.91, 25.55], [0.26, 5.77, 28.26], [0.03, 8.71, 27.7], [0.0, 12.06, 6.88], [0.0, 14.77, 6.58], [-6.3, 8.98, 8.47], [2.1, 11.82, 8.71], [0.0, 12.08, 11.0], [-0.0, 14.81, 10.91], [2.1, 14.86, 12.95], [2.1, 11.89, 12.95], [0.0, 11.89, 15.05], [0.0, 14.86, 15.05], [2.1, 14.86, 17.15], [2.1, 11.89, 17.15], [0.0, 11.89, 19.25], [0.0, 14.86, 19.25], [2.1, 14.86, 21.36], [2.1, 11.89, 21.36], [0.08, 11.72, 23.37], [-0.02, 14.87, 23.3], [1.82, 14.79, 25.69], [1.93, 11.9, 25.62], [-0.09, 12.01, 27.53], [-0.15, 14.84, 27.6], [4.21, 6.12, 6.88], [4.21, 8.83, 6.58], [-2.1, 3.04, 8.47], [6.31, 5.88, 8.71], [4.21, 6.14, 11.0], [4.2, 8.86, 10.91], [-2.1, 2.97, 12.95], [6.31, 5.94, 12.95], [4.2, 5.94, 15.05], [4.2, 8.92, 15.05], [6.31, 8.92, 17.15], [6.31, 5.94, 17.15], [4.2, 5.94, 19.25], [4.2, 8.92, 19.25], [6.31, 8.92, 21.36], [6.31, 5.94, 21.36], [4.28, 5.85, 23.61], [4.23, 8.94, 23.41], [-1.74, 2.72, 25.79], [6.45, 5.89, 25.48], [4.15, 5.67, 27.36], [4.23, 8.96, 27.77], [-0.23, 1.4, 58.19], [1.1, 14.86, 57.1], [1.97, 5.91, 57.33], [1.47, 12.26, 57.37], [3.87, 11.62, 56.53], [-1.38, 15.37, 57.01], [4.57, 9.26, 56.97], [0.29, 8.39, 56.59], [-5.41, 10.49, 56.7], [-7.0, 12.57, 56.46], [3.33, 2.44, 55.88], [-0.22, 4.42, 55.78], [-1.98, 11.31, 55.26], [2.58, 8.55, 55.38], [-3.4, 7.36, 54.95], [0.44, 12.06, 54.84], [-0.72, 6.79, 54.76], [-0.8, 15.9, 54.54], [1.99, 4.24, 54.42], [-0.28, 0.61, 54.28], [-3.54, 13.05, 54.13], [3.64, 6.28, 54.59], [1.18, 14.31, 53.59], [1.99, 10.36, 53.47], [4.28, 11.67, 52.93], [5.81, 9.51, 52.89], [-2.66, 15.17, 52.79], [-4.99, 11.48, 52.5], [-0.19, 7.28, 52.26], [1.09, 0.85, 52.04], [1.69, 3.47, 51.88], [-0.59, 13.91, 51.65], [-0.58, 4.82, 51.65], [-4.45, 7.44, 51.04], [-0.97, 11.46, 51.02], [5.1, 8.86, 50.42], [-3.42, 11.89, 50.41], [5.64, 6.27, 50.19], [8.3, 5.98, 50.03], [2.65, 9.32, 49.8], [0.32, 15.25, 49.55], [-3.93, 14.27, 49.28], [-1.48, 4.42, 49.16], [-2.95, 6.63, 49.09], [-0.96, 8.34, 48.6], [-4.41, 10.37, 48.45], [2.18, 5.32, 48.04], [-1.63, 14.36, 47.95], [0.64, 1.29, 47.79], [4.63, 6.1, 47.71], [-5.16, 12.75, 47.45], [3.29, 9.82, 47.37], [-2.12, 10.24, 47.11], [3.76, 12.41, 47.03], [0.61, 7.02, 46.87], [-0.58, 12.3, 46.77], [5.28, 8.32, 46.38], [6.05, 4.38, 46.22], [-0.07, 17.57, 45.73], [1.51, 15.44, 45.66], [1.45, 9.16, 45.55], [-0.88, 5.48, 45.26], [-4.48, 13.16, 45.02], [-3.2, 6.73, 44.8], [-2.6, 9.35, 44.63], [3.52, 7.91, 44.41], [-4.87, 10.7, 44.4], [-0.33, 1.43, 43.79], [3.14, 5.45, 43.78], [0.8, 14.74, 43.18], [0.7, 5.88, 43.17], [1.34, 12.15, 42.94], [4.01, 11.86, 42.78], [-1.64, 15.21, 42.56], [4.43, 9.25, 42.31], [0.18, 8.26, 42.03], [-5.77, 10.3, 41.92], [-7.24, 12.51, 41.85], [3.16, 2.34, 41.36], [-0.3, 4.36, 41.21], [-2.11, 11.21, 40.8], [2.49, 8.35, 40.71], [-3.65, 7.17, 40.55], [0.34, 11.99, 40.46], [-1.04, 6.74, 40.21], [-1.0, 15.7, 40.13], [2.0, 4.24, 39.87], [7.87, 6.41, 39.79], [-3.68, 12.9, 39.63], [3.54, 6.29, 39.53], [0.98, 14.2, 39.14], [1.76, 10.27, 38.98], [4.05, 11.57, 38.49], [5.62, 9.43, 38.42], [-2.84, 15.04, 38.3], [-5.17, 11.36, 38.02], [-0.36, 7.15, 37.78], [0.92, 0.72, 37.55], [1.52, 3.34, 37.39], [-0.77, 13.79, 37.16], [-0.75, 4.7, 37.16], [-4.62, 7.32, 36.55], [-1.15, 11.34, 36.54], [4.92, 8.73, 35.93], [-3.59, 11.77, 35.92], [5.46, 6.15, 35.7], [8.13, 5.85, 35.54], [2.47, 9.2, 35.32], [0.14, 15.13, 35.07], [-4.15, 14.11, 34.72], [-1.63, 4.28, 34.68], [-3.09, 6.5, 34.62], [-1.07, 8.21, 34.27], [-4.65, 10.18, 34.06], [2.07, 5.34, 33.53], [-1.84, 14.31, 33.44], [0.41, 1.14, 33.28], [4.55, 6.04, 33.18], [-5.45, 12.5, 33.0], [3.18, 9.75, 32.93], [-2.29, 10.11, 32.88], [3.69, 12.3, 32.5], [0.45, 7.03, 32.4], [-1.02, 12.23, 32.12], [5.15, 8.26, 31.86], [5.92, 4.3, 31.66], [-0.07, 17.33, 31.16], [1.29, 15.02, 31.22], [1.27, 9.25, 31.15], [-0.9, 5.38, 30.8], [-5.06, 12.63, 30.37], [-3.22, 6.5, 30.23], [-2.59, 9.13, 30.44], [3.26, 7.96, 30.0], [-5.04, 9.97, 30.05], [2.63, 5.47, 29.65]], "largest_force_eV_per_A": 0.016}, "notes_on_the_results": {"warnings": ["The slab of Ga₇Te₁₀ carries a field, by which its levels are put 0.21 eV lower at the interface than in its middle. The values are less sure for that.", "Alone, the slab of Ga₇Te₁₀ has states deep in its gap, as a face that isn't fully reconstructed does. Its bare levels, the dipole and the work may therefore be far from a real surface's, and so may the line-up where the crystals hardly bond.", "The joined cell has next to no gap in r²SCAN, so the offsets depend on how the states there are filled.", "The joined cell has rearranged, moving an atom of Ge in GeTe by 1.6 Å, and another search could end elsewhere."]}, "run_times": ["structure search with the learned potential PET-MAD and D3 (268 atoms): 647 s on 16 vCPUs (AMD EPYC).", "r²SCAN+rVV10 potentials and edges of a bulk crystal in our DFT code, 2 runs (2 to 34 atoms): 3 to 32 s each on 16 vCPUs (AMD EPYC, Intel Xeon).", "HSE06 band edges of a bulk crystal in our DFT code (2 atoms): 5 s on 16 vCPUs (AMD EPYC).", "HSE06 band edges of a bulk crystal in our DFT code (34 atoms): 57 s on 60 vCPUs (AMD EPYC).", "r²SCAN+rVV10 relaxation of a slab in our DFT code (268 atoms): 3,016 s on 60 vCPUs (Intel Xeon).", "r²SCAN+rVV10 single point of a slab in our DFT code (268 atoms): 424 s on 60 vCPUs (AMD EPYC).", "r²SCAN+rVV10 relaxation of a slab in our DFT code, 2 runs (132 to 136 atoms): 174 to 1,009 s each on 16 vCPUs (AMD EPYC, Intel Xeon).", "r²SCAN+rVV10 single point of a slab in our DFT code, 2 runs (132 to 136 atoms): 77 to 164 s each on 16 vCPUs (AMD EPYC)."]}